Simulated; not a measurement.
{"formula": "MoO(P2O7)", "space_group": "C2/m", "property": "phonon spectrum", "method": {"name": "harmonic phonons by finite displacements in r²SCAN+rVV10", "program": "The DFT code for the forces and phonopy 4.13 for the interpolation, with our own scripts for the force constants and sums", "known_error": "In our tests of r²SCAN on insulators without moments, the highest optical frequency at Γ, without any longitudinal shift, was typically 1.3% from the measured one (91 crystals) and the entropy at 298 K 1.2% (62), with nine in ten within about 6 and 4%, but one soft polar mode was 30% too low."}, "notes": ["The force constants are from frozen waves at 6 distinct wavevectors, on a superlattice that is at least 10 Å across.", "The LO–TO splitting is from Born charges and ε∞ found by perturbation theory with r²SCAN.", "The optical frequencies at Γ are without the shift of the longitudinal modes.", "The sums over the modes are given whether or not the crystal survives to each temperature, and leave out anharmonicity and thermal expansion.", "An instability between the calculated wavevectors could be missed, as could a weak one to a uniform strain.", "The Debye temperature is that of a Debye spectrum with the same mean frequency, and can lie far from the usual one, which rests on the sound waves.", "Wavevectors q are in the reciprocal axes of the conventional cell.", "The remaining notes are on the crystal's structure and ground state.", "The gap in r²SCAN+rVV10 is typically 20 to 30% too narrow, by our tests."], "caution": "Some of these results are doubtful; see the notes after them.", "values": {"has_imaginary_modes": false, "highest_frequency_cm-1": 1363, "optical_frequencies_at_gamma_cm-1": [77, 78, 93, 96, 97, 122, 147, 149, 163, 178, 182, 197, 200, 236, 248, 250, 252, 255, 264, 271, 275, 293, 295, 296, 320, 369, 369, 377, 378, 394, 434, 438, 444, 451, 466, 469, 472, 535, 552, 557, 558, 588, 596, 612, 615, 735, 737, 846, 846, 929, 929, 933, 935, 1025, 1033, 1115, 1124, 1131, 1131, 1202, 1242, 1300, 1301], "highest_longitudinal_frequency_at_gamma_cm-1": 1362, "frequencies_at_zone_boundary_cm-1": {"q = (1, 0, 0)": [42, 44, 56, 74, 78, 93, 99, 100, 113, 139, 150, 161, 161, 186, 198, 201, 237, 250, 251, 254, 258, 264, 276, 285, 292, 295, 306, 314, 368, 373, 376, 377, 391, 432, 441, 448, 451, 466, 470, 471, 539, 551, 556, 559, 594, 601, 606, 620, 732, 742, 846, 847, 929, 929, 934, 934, 1040, 1053, 1114, 1122, 1131, 1136, 1202, 1252, 1301, 1362], "q = (1, 0, 1/2)": [65, 70, 73, 77, 87, 97, 113, 127, 131, 150, 173, 173, 177, 202, 206, 206, 237, 240, 243, 248, 249, 251, 271, 273, 292, 293, 294, 308, 370, 379, 384, 397, 404, 409, 412, 430, 454, 466, 523, 526, 542, 548, 572, 576, 601, 604, 604, 605, 719, 722, 845, 847, 933, 934, 1013, 1021, 1031, 1068, 1095, 1119, 1126, 1137, 1210, 1272, 1300, 1305], "q = (1/2, 1/2, 1/2)": [69, 70, 99, 102, 104, 113, 139, 141, 160, 161, 178, 180, 191, 195, 209, 214, 243, 245, 259, 260, 277, 277, 288, 288, 306, 307, 312, 314, 349, 350, 374, 375, 396, 397, 420, 420, 446, 447, 517, 517, 554, 558, 570, 572, 589, 590, 621, 623, 720, 721, 908, 911, 915, 915, 1028, 1028, 1067, 1070, 1118, 1119, 1130, 1132, 1234, 1234, 1285, 1286], "q = (0, 0, 1/2)": [70, 71, 71, 82, 88, 96, 112, 127, 128, 154, 171, 173, 177, 197, 198, 204, 237, 242, 244, 248, 252, 260, 266, 270, 292, 296, 298, 303, 372, 380, 384, 394, 405, 408, 416, 429, 458, 475, 523, 531, 542, 559, 572, 578, 599, 601, 602, 603, 719, 725, 846, 846, 933, 934, 1013, 1025, 1030, 1058, 1109, 1124, 1145, 1147, 1206, 1265, 1290, 1303], "q = (1/2, 1/2, 0)": [86, 97, 115, 119, 131, 132, 141, 142, 162, 162, 199, 202, 206, 209, 222, 227, 234, 238, 258, 262, 278, 279, 279, 283, 296, 305, 311, 313, 315, 316, 374, 380, 426, 428, 430, 434, 444, 445, 466, 469, 523, 531, 590, 590, 600, 601, 613, 618, 734, 739, 907, 908, 927, 927, 1020, 1033, 1063, 1064, 1119, 1119, 1125, 1139, 1227, 1239, 1289, 1291]}, "dispersion_cm-1": {"(ζ, 0, 0)": {"ζ = 0": [0, 0, 0, 77, 78, 93, 96, 97, 122, 147, 149, 163, 178, 182, 197, 200, 236, 248, 250, 252, 255, 271, 275, 276, 293, 296, 306, 320, 369, 369, 377, 378, 394, 434, 438, 445, 451, 466, 469, 472, 538, 552, 557, 558, 596, 599, 612, 615, 735, 739, 846, 846, 929, 929, 933, 935, 1033, 1059, 1115, 1124, 1131, 1131, 1202, 1253, 1301, 1363], "ζ = 1/2*": [21, 25, 34, 79, 85, 87, 94, 99, 118, 145, 150, 163, 168, 186, 198, 200, 237, 249, 251, 253, 256, 266, 277, 281, 292, 296, 305, 318, 369, 371, 377, 377, 393, 433, 440, 447, 451, 466, 469, 472, 538, 552, 557, 559, 595, 601, 608, 619, 733, 741, 846, 847, 929, 929, 933, 934, 1036, 1056, 1114, 1123, 1131, 1134, 1202, 1253, 1301, 1362], "ζ = 1": [42, 44, 56, 74, 78, 93, 99, 100, 113, 139, 150, 161, 161, 186, 198, 201, 237, 250, 251, 254, 258, 264, 276, 285, 292, 295, 306, 314, 368, 373, 376, 377, 391, 432, 441, 448, 451, 466, 470, 471, 539, 551, 556, 559, 594, 601, 606, 620, 732, 742, 846, 847, 929, 929, 934, 934, 1040, 1053, 1114, 1122, 1131, 1136, 1202, 1252, 1301, 1362]}, "(0, ζ, 0)": {"ζ = 0": [0, 0, 0, 77, 78, 93, 96, 97, 122, 147, 154, 163, 178, 182, 197, 201, 236, 248, 250, 255, 256, 264, 275, 279, 295, 296, 320, 368, 369, 377, 378, 381, 434, 435, 438, 444, 451, 466, 469, 472, 535, 552, 557, 558, 587, 596, 612, 615, 735, 737, 846, 885, 929, 929, 933, 1025, 1033, 1115, 1124, 1131, 1131, 1164, 1202, 1242, 1300, 1301], "ζ = 1/2*": [86, 97, 117, 122, 125, 134, 141, 143, 162, 162, 197, 204, 207, 208, 222, 228, 233, 239, 259, 260, 278, 279, 279, 283, 295, 307, 309, 313, 315, 317, 373, 381, 426, 428, 430, 433, 445, 445, 466, 469, 523, 531, 584, 596, 596, 606, 611, 618, 734, 739, 907, 908, 927, 927, 1020, 1034, 1060, 1067, 1115, 1121, 1122, 1144, 1226, 1239, 1288, 1292], "ζ = 1": [42, 44, 56, 74, 78, 93, 99, 100, 113, 139, 150, 161, 161, 186, 198, 201, 237, 250, 251, 254, 258, 264, 276, 285, 292, 295, 306, 314, 368, 373, 376, 377, 391, 432, 441, 448, 451, 466, 470, 471, 539, 551, 556, 559, 594, 601, 606, 620, 732, 742, 846, 847, 929, 929, 934, 934, 1040, 1053, 1114, 1122, 1131, 1136, 1202, 1252, 1301, 1362]}, "(0, 0, ζ)": {"ζ = 0": [0, 0, 0, 77, 78, 93, 96, 97, 122, 149, 151, 163, 178, 182, 197, 200, 236, 250, 252, 253, 255, 270, 271, 275, 293, 296, 308, 320, 369, 377, 378, 394, 398, 434, 438, 444, 466, 469, 472, 513, 552, 557, 558, 559, 588, 596, 612, 615, 735, 738, 846, 846, 929, 933, 935, 1022, 1033, 1089, 1124, 1130, 1131, 1160, 1202, 1249, 1301, 1307], "ζ = 1/4*": [37, 53, 72, 82, 88, 97, 99, 119, 125, 151, 157, 165, 174, 189, 190, 199, 237, 241, 248, 249, 262, 266, 269, 270, 292, 296, 303, 314, 369, 383, 385, 392, 398, 419, 430, 435, 454, 469, 511, 523, 545, 558, 563, 568, 594, 600, 607, 610, 727, 733, 846, 846, 933, 935, 962, 1023, 1032, 1085, 1112, 1127, 1136, 1156, 1204, 1256, 1296, 1305], "ζ = 1/2": [70, 71, 71, 82, 88, 96, 112, 127, 128, 154, 171, 173, 177, 197, 198, 204, 237, 242, 244, 248, 252, 260, 266, 270, 292, 296, 298, 303, 372, 380, 384, 394, 405, 408, 416, 429, 458, 475, 523, 531, 542, 559, 572, 578, 599, 601, 602, 603, 719, 725, 846, 846, 933, 934, 1013, 1025, 1030, 1058, 1109, 1124, 1145, 1147, 1206, 1265, 1290, 1303]}}, "density_of_states": {"bin_width_cm-1": 100, "percent_of_modes": [6, 16, 18, 10, 10, 9, 4, 3, 2, 5, 5, 6, 5, 1]}, "mean_frequency_cm-1": 516, "mean_frequency_by_element_cm-1": {"Mo": 284, "P": 632, "O": 516}, "debye_temperature_of_the_mean_frequency_K": 989, "widest_gap_cm-1": 103, "branch_groups": [{"branches": 48, "range_cm-1": [0, 630], "kinetic_energy_percent": {"O": 73, "P": 15, "Mo": 12}}, {"branches": 2, "range_cm-1": [717, 742], "kinetic_energy_percent": {"P": 66, "O": 33}}, {"branches": 12, "range_cm-1": [845, 1167], "kinetic_energy_percent": {"O": 81, "P": 16}}, {"branches": 2, "range_cm-1": [1202, 1272], "kinetic_energy_percent": {"O": 66, "P": 34}}, {"branches": 2, "range_cm-1": [1285, 1363], "kinetic_energy_percent": {"O": 60, "P": 40}}], "zero_point_energy_meV_per_atom": 95.9, "vibrational_free_energy_meV_per_atom": {"50 K": 96, "100 K": 95, "200 K": 87, "298 K": 74, "600 K": 4, "1000 K": -141}, "vibrational_entropy_J_per_K_mol_atoms": {"50 K": 1.0, "100 K": 3.7, "200 K": 10.0, "298 K": 15.6, "600 K": 28.7, "1000 K": 40.2}, "isochoric_heat_capacity_J_per_K_mol_atoms": {"50 K": 2.2, "100 K": 6.2, "200 K": 12.2, "298 K": 15.9, "600 K": 21.2, "1000 K": 23.4}, "isochoric_specific_heat_at_298_K_J_per_g_K": 0.61, "mean_on_site_force_constant_N_per_m": {"Mo": 765, "P": 970, "O": 374}, "rms_displacement_along_one_axis_at_298_K_Å": null, "rms_displacement_along_one_axis_at_0_K_Å": null, "rms_displacement_by_axis_at_298_K_Å": null}, "structure": {"cell": {"a": 15.203, "b": 5.151, "c": 6.902, "beta": 102.74}, "sites": [["Mo", "4i", 0.0976, 0, 0.2933], ["P", "4i", 0.3371, 0, 0.9534], ["P", "4i", 0.3421, 0, 0.3881], ["O", "4i", 0.0144, 0, 0.7583], ["O", "4i", 0.2392, 0, 0.8815], ["O", "4i", 0.2428, 0, 0.3633], ["O", "4i", 0.3747, 0, 0.1876], ["O", "8j", 0.1106, 0.2649, 0.1085], ["O", "8j", 0.1111, 0.2623, 0.5003]], "relaxed_in": "r²SCAN+rVV10", "starting_structure": "a guess, made by putting other elements into another crystal's structure, and relaxing or resizing it with learned potentials"}, "ground_state": {"method": "r²SCAN+rVV10", "program": "dft", "energy_above_hull_meV_per_atom": 0, "magnetic_order": "none"}, "notes_on_the_results": {"notes": ["No mode is imaginary at the wavevectors that were calculated. Between them the interpolation dips to 8i cm⁻¹ in a few modes, which is probably its own error. Calculated directly at q = (1/4, 0, 1/8), where it gave 6i, the lowest mode is 24 cm⁻¹.", "The zone's boundary is listed only where a wave doubles the cell. The softest mode there has 42% of its kinetic energy on O, 36% on Mo and 22% on P, and moves the atoms mostly along b.", "The displacements are unsettled and may be far off, and the sums at 50 to 200 K are less sure than the rest, since they rest on the longest waves, which the interpolation makes too soft.", "The dispersion's lines are in the reciprocal axes of the conventional cell, and run from Γ up to the wave that doubles the primitive cell. A point with * is interpolated, which is least sure for the lowest branches, and can make a real mode imaginary. At ζ = 0 the longitudinal modes have their shift for that direction. Here the interpolation may well make the lowest modes too soft."]}, "run_times": {"this_property": ["r²SCAN+rVV10 single point, 193 runs: from 7 s (22 atoms, 96 k-points) to 4.0 min (176 atoms, 20 k-points) on 16 vCPUs, summing to 2.2 h.", "r²SCAN DFPT permittivity and Born charges with their ground state (22 atoms, 72 k-points, further k-points of its own for the field's response): 1.7 min on 16 vCPUs (AMD EPYC).", "phonopy, phonon spectrum and thermal properties from given force constants (22 atoms): 11 s on 4 vCPUs (AMD EPYC).", "phonopy, phonon density of states from given force constants (22 atoms): 5 s on 4 vCPUs (AMD EPYC).", "phonopy, phonon dispersion from given force constants (22 atoms): 1 s on 4 vCPUs (AMD EPYC).", "Together these used 35 vCPU-hours."]}}